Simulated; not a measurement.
{"formula": "VNi15Si4", "space_group": "P4/mmm", "property": "plasma frequency and Fermi velocity", "method": {"name": "r²SCAN", "program": "The DFT code and BoltzTraP2 26.3.1", "known_error": "In our tests on 28 metals, its plasma frequencies missed the measured ones by 13% in the median and were mostly too high, most of all in the magnets Fe and FeSn, at 1.7 and 2.6 times the measured."}, "notes": ["BoltzTraP2 interpolated the bands from 675 irreducible k-points. The sums over the Fermi surface are at 300 K, without spin–orbit coupling. The plasma frequency is Drude's, unscreened. All electrons are taken to have one mean free path λ, which isn't calculated. Correlations that make electrons heavier are left out."], "structure": {"cell": {"a": 3.477, "c": 17.355}, "sites": [["V", "1a", 0, 0, 0], ["Ni", "1c", 0.5, 0.5, 0], ["Ni", "2e", 0, 0.5, 0.5], ["Ni", "2h", 0.5, 0.5, 0.2008], ["Ni", "2h", 0.5, 0.5, 0.4001], ["Ni", "4i", 0, 0.5, 0.1009], ["Ni", "4i", 0, 0.5, 0.3006], ["Si", "2g", 0, 0, 0.2035], ["Si", "2g", 0, 0, 0.4013]], "relaxed_in": "r²SCAN", "starting_structure": "a guess, made by putting other elements into another crystal's structure, and relaxing or resizing it with learned potentials"}, "values": {"plasma_frequency_eV": 1.86, "rms_fermi_velocity_1e5_m_per_s": 2.42, "resistivity_times_mean_free_path_1e-16_ohm_m2": 37.2, "lowest_plasma_frequency_eV": 1.3, "highest_plasma_frequency_eV": 2.08, "resistivity_times_mean_free_path_along_best_axis_1e-16_ohm_m2": 29.0, "resistivity_times_mean_free_path_along_worst_axis_1e-16_ohm_m2": 84.5}, "ground_state": {"method": "r²SCAN", "program": "dft", "energy_above_hull_meV_per_atom": 3, "magnetic_order": "none"}, "notes_on_the_results": {"notes": ["The plasma frequency is 2.08 eV in the ab plane and 1.30 along c, with a root mean square of 1.86. On their own k-mesh, these sums have 0.24 states per eV and atom at the Fermi level.", "The resistivity times λ is 29.0 × 10⁻¹⁶ Ω m² in the ab plane and 84.5 along c, with a harmonic mean of 37.2."]}, "run_times": {"this_property": ["r²SCAN single point with band energies, 8 runs (20 atoms, 256 k-points): from 9 s (bands at 56 k-points) to 64 s (bands at 338 k-points) on 16 vCPUs, summing to 4.7 min.", "BoltzTraP2, band interpolation and Boltzmann transport, 4 runs (20 atoms): from 5 s (13 bands, 56 irreducible k-points) to 11 s (14 bands, 675 irreducible k-points) on 4 vCPUs (AMD EPYC), summing to 27 s.", "Together these used 76 vCPU-minutes."]}}